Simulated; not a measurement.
{"property": "nucleation of a metal on a surface: a small cluster, flat against heaped", "metal": "Zn", "atoms": 2, "substrate": "α-cristobalite SiO₂(101) with 4.9 single silanols per nm²", "series": ["Zn clusters on α-cristobalite SiO₂(101) with 4.9 single silanols per nm², by the number of atoms", "Clusters of 2 atoms on α-cristobalite SiO₂(101) with 4.9 single silanols per nm², by the metal", "Clusters of 2 Zn atoms, by the substrate"], "slab": "The slab was cut from the bulk crystal, with two sheets of tetrahedra. Its lowest layers are held at the bulk's places, and their cut bonds are capped with H. Its top was annealed with the learned potential PET-MAD-S 1.6, and r²SCAN+rVV10 then chose among several forms. Its cell has 112 atoms.", "method": "Plane-wave PAW DFT, with a dipole correction, a 2×2 k-mesh and 0.03 eV of Gaussian smearing, from which the energies are extrapolated to none. r²SCAN+rVV10 (cutoff 570 eV) chose the structures. PBEsol (510 eV) and rev-vdW-DF2 (510 eV) relaxed those again wherever they give a value, with no wider search. All are on r²SCAN+rVV10's lattice. HSE06+D3(BJ) (510 eV) gives single points on r²SCAN+rVV10's structures. In the DFT code each final energy had a search for lower electronic states with collinear spins, which doesn't try every magnetic order. There is no spin–orbit, zero-point or thermal term, and no vibrations were calculated. The free atom is in each method's lowest state, which needn't be the real atom's.", "search": "The learned potentials PET-MAD-S v1.6.0 and PET-OMat-S v1.0.0 (with D3) and a third one relaxed 350 random, grown and altered starts, and any that split or came within 4.3 Å of its periodic image was dropped. r²SCAN+rVV10 at 450 eV on a 1×1 k-mesh shifted off Γ began to relax 14 of their low structures, and went on with 8, of which 4 had the full settings. A potential also chose some of the relaxations' steps, but every structure here ends on DFT's own forces (at most 0.06 eV/Å, or 0.08 in the other relaxed methods).", "definitions": "A cluster is heaped if an atom sits on top of others, or stands over 1.2 Å above one and clearly further from the slab, so an upright one counts. Any other is called flat, and can be tilted, puckered or even three-dimensional. Either may be a saddle. One under which a bond of the slab has parted counts apart, as reacted. Reactions, alloying and defects weren't searched for. But for their difference, the energies are of the lower of flat and heaped, and a positive binding is a gain.", "known_errors": "This method missed our own marks against measurements. In r²SCAN+rVV10, dimers' binding on metals had a median error of 47% (0.09 eV; always guessing the measured median gives 34%), too strong in 6 of 14, with the right sign in 10 of 11 changes over 0.1 eV. Lone atoms' binding, nearly all on metals, had a median error of 26% (0.53 eV; always guessing the measured median gives 15%), too strong in 21 of 26, with the right sign in 48 of 62 changes over 0.1 eV. Whether the flat cluster of six is the lower gave the observed wetting in 50 of 59 pairs, and wrongly said 'wets' in 9 and 'does not wet' in 0, while guessing that metals alone are wetted gets 50. No nitride, silica or passivated face was among these. A search of twice the effort from another seed, on 25 random pairs of this sort, ended over 0.1 eV lower for 8 of 129 structures and as much higher for 1 (by at most 1.2 eV, or 11% of that one's binding against free atoms). It found 6 forms that the first hadn't, and missed 3. With a denser mesh (and a metal one layer thicker) or a wider sheet, the binding per atom of 12 clusters of four against free atoms moved by at most 0.09 eV (2%). Heaped less flat moved by at most 0.11 eV (10% of its mean size), but for one case whose new search missed the lowest heap, by 2.0 eV.", "energies_eV": {"heaped less flat, for the whole cluster (positive if flat is lower)": {"r²SCAN+rVV10": 0.18, "PBEsol": 0.1, "HSE06+D3(BJ)": 0.22}, "binding per atom, against lone adatoms": {"r²SCAN+rVV10": 0.07, "PBEsol": 0.07, "rev-vdW-DF2": 0.02, "HSE06+D3(BJ)": 0.03}, "binding of the last atom, against a lone adatom": {"r²SCAN+rVV10": 0.14, "PBEsol": 0.14, "rev-vdW-DF2": 0.04, "HSE06+D3(BJ)": 0.07}, "energy per atom over the bulk metal": {"r²SCAN+rVV10": 1.46, "PBEsol": 1.45, "rev-vdW-DF2": 0.96}, "binding per atom, against free atoms": {"r²SCAN+rVV10": 0.23, "PBEsol": 0.14, "rev-vdW-DF2": 0.14, "HSE06+D3(BJ)": 0.32}}, "agreement_on_the_sign": {"heaped less flat, for the whole cluster (positive if flat is lower)": "all 3 methods agree", "binding per atom, against lone adatoms": "too close to tell, as a value is within 0.04 eV of zero"}, "changes_of_form": ["In rev-vdW-DF2 the heaped cluster became flat.", "Of the heaped structures that r²SCAN+rVV10 followed, 5 became flat. So the one that is given may be barely stable, or a saddle."], "structures_in_r²SCAN+rVV10": {"surface_cell_ang": [[12.86, 0.0], [-2.05, 12.69]], "flat": {"shape": "a line", "raised_atoms": 0, "distances_between_neighbours_ang": [2.82], "each_atom's_nearest_in_the_slab_ang": ["H 2.60", "O 3.51"], "heights_over_the_clean_slab's_highest_atom_but_H_ang": [1.38, 1.17], "largest_move_of_a_slab_atom_but_H_ang": 0.38, "bader_charge_e": 0.11, "atoms'_Hirshfeld_moments_muB": [0.0, 0.0], "moment_of_the_cell_muB": 0.0, "highest_filled_and_lowest_empty_level_on_the_mesh_from_the_vacuum_eV": [-5.3, -2.01], "binding_within_the_cluster_lifted_off_and_frozen_eV": 0.07, "binding_of_that_frozen_cluster_to_the_slab_eV": 0.39, "distance_to_its_periodic_image_ang": 10.1, "atoms_from_its_middle_ang": ["Zn 1.37 -0.29 0.10", "Zn -1.37 0.29 -0.10"], "nearest_slab_atoms_ang": ["H 3.75 -0.46 -0.93", "O 0.28 -1.56 -2.59"]}, "heaped": {"shape": "a line", "raised_atoms": 1, "distances_between_neighbours_ang": [2.95], "each_atom's_nearest_in_the_slab_ang": ["O 4.42", "O 3.50"], "heights_over_the_clean_slab's_highest_atom_but_H_ang": [3.79, 1.19], "largest_move_of_a_slab_atom_but_H_ang": 0.03, "bader_charge_e": 0.05, "atoms'_Hirshfeld_moments_muB": [0.0, 0.0], "moment_of_the_cell_muB": 0.0, "highest_filled_and_lowest_empty_level_on_the_mesh_from_the_vacuum_eV": [-5.24, -1.78], "binding_within_the_cluster_lifted_off_and_frozen_eV": 0.08, "binding_of_that_frozen_cluster_to_the_slab_eV": 0.19, "distance_to_its_periodic_image_ang": 11.8, "atoms_from_its_middle_ang": ["Zn 0.24 -0.65 1.30", "Zn -0.24 0.65 -1.30"], "nearest_slab_atoms_ang": ["O -2.27 2.00 -3.82", "O 1.47 -1.19 -3.81", "O 0.27 2.17 -4.50", "H -3.49 -0.63 -2.35", "O -1.12 -1.32 -4.26", "O 2.04 3.22 -2.79", "O -0.15 -2.90 -2.48", "O -3.86 0.25 -2.49", "Si 0.20 -2.18 -3.90"]}}, "states_in_HSE06+D3(BJ)": {"flat": {"moment_of_the_cell_muB": 0.0, "highest_filled_and_lowest_empty_level_on_the_mesh_from_the_vacuum_eV": [-5.32, -1.77]}, "heaped": {"moment_of_the_cell_muB": 0.0, "highest_filled_and_lowest_empty_level_on_the_mesh_from_the_vacuum_eV": [-5.27, -1.64]}, "clean slab": {"band_edges_from_the_vacuum_on_a_2x2_mesh_through_Gamma_eV": [-9.17, -1.4]}, "D3's_part_of_heaped_less_flat_which_can_jump_with_coordination_eV": 0.2}, "lone_adatom": {"binding_against_the_free_atom_eV": {"r²SCAN+rVV10": 0.16, "PBEsol": 0.07, "rev-vdW-DF2": 0.12, "HSE06+D3(BJ)": 0.28}, "in_r²SCAN+rVV10": {"each_atom's_nearest_in_the_slab_ang": ["H 3.15, O 3.47, O 3.56, O 3.57, O 3.62"], "heights_over_the_clean_slab's_highest_atom_but_H_ang": [1.18], "largest_move_of_a_slab_atom_but_H_ang": 0.13, "bader_charge_e": 0.05, "atoms'_Hirshfeld_moments_muB": [0.0], "moment_of_the_cell_muB": 0.0, "highest_filled_and_lowest_empty_level_on_the_mesh_from_the_vacuum_eV": [-6.06, -1.5]}}, "free_atom's_unpaired_electrons": {"r²SCAN+rVV10": 0.0, "PBEsol": 0.0, "rev-vdW-DF2": 0.0, "HSE06+D3(BJ)": 0.0}, "bulk_metal_cohesive_energy_eV": {"r²SCAN+rVV10": 1.69, "PBEsol": 1.58, "rev-vdW-DF2": 1.1}, "clean_slab_in_r²SCAN+rVV10": {"band_edges_from_the_vacuum_on_a_2x2_mesh_through_Gamma_eV": [-8.31, -1.59]}, "run_times": ["relaxations with a learned potential, and not DFT, 4 runs (113 to 114 atoms): 1 to 16 s each on one shared H100.", "search for a cluster's structures on the learned potential PET-MAD-S v1.6.0, 2 runs (113 to 114 atoms): 182 to 685 s each on 8 vCPUs (AMD EPYC, Intel Xeon).", "search for a cluster's structures on the learned potential PET-OMat-S v1.0.0, 2 runs (113 to 114 atoms): 809 to 1,296 s each on 8 vCPUs (Intel Xeon).", "r²SCAN+rVV10 points of a first look at a cluster (first steps chosen on PET-MAD-S v1.6.0, corrected to them), in the DFT code, 10 runs (113 to 114 atoms): 130 to 243 s each on 8 vCPUs (AMD EPYC 9755, Intel Xeon).", "r²SCAN+rVV10 points of a first look at a cluster (first steps chosen on PET-OMat-S v1.0.0, corrected to them), in the DFT code, 7 runs (113 to 114 atoms): 127 to 239 s each on 8 vCPUs (AMD EPYC, AMD EPYC 9755, Intel Xeon).", "r²SCAN+rVV10 points that relax a cluster (first steps chosen on PET-MAD-S v1.6.0, corrected to them), in the DFT code, 7 runs (114 atoms): 30 to 131 s each on 8 vCPUs (AMD EPYC, Intel Xeon).", "r²SCAN+rVV10 points that relax a cluster (first steps chosen on PET-OMat-S v1.0.0, corrected to them), in the DFT code (114 atoms): 426 s on 8 vCPUs (Intel Xeon).", "r²SCAN+rVV10 points that relax a cluster, with the search for lower states (first steps chosen on PET-MAD-S v1.6.0, corrected to them), in the DFT code, 4 runs (114 atoms): 299 to 794 s each on 16 vCPUs (AMD EPYC, Intel Xeon).", "PBEsol points that relax a cluster, with the search for lower states (first steps chosen on PET-MAD-S v1.6.0, corrected to them), in the DFT code, 2 runs (114 atoms): 96 to 181 s each on 16 vCPUs (AMD EPYC).", "rev-vdW-DF2 points that relax a cluster, with the search for lower states (first steps chosen on PET-MAD-S v1.6.0, corrected to them), in the DFT code, 2 runs (114 atoms): 190 to 227 s each on 16 vCPUs (AMD EPYC, Intel Xeon).", "HSE06+D3(BJ) single point of a cluster on its slab, with the search for lower states, in the DFT code, 3 runs (113 to 114 atoms): 41 to 46 s each on one H100.", "r²SCAN+rVV10 single points of a cluster lifted off its slab, with the search for lower states, in the DFT code, 2 runs (2 atoms): 110 to 114 s each on 8 vCPUs (Intel Xeon).", "r²SCAN+rVV10 relaxation of a clean slab (112 atoms): 195 s on 16 vCPUs (AMD EPYC).", "test of whether clusters break a slab's bonds, on the learned potential PET-MAD-S v1.6.0 (116 atoms): 590 s on 4 vCPUs (AMD EPYC).", "test of whether clusters break a slab's bonds, on the learned potential PET-OMat-S v1.0.0 (116 atoms): 508 s on 4 vCPUs (AMD EPYC).", "drawing of a cluster's random starts, 14 runs (113 to 118 atoms): 3 to 5 s each on 4 vCPUs (AMD EPYC, Intel Xeon).", "r²SCAN+rVV10 points of a first look at a cluster, in the DFT code, 5 runs (113 atoms): 53 to 138 s each on 8 vCPUs (AMD EPYC, AMD EPYC 9755, Intel Xeon).", "r²SCAN+rVV10 points that relax a cluster, in the DFT code, 4 runs (113 atoms): 57 to 147 s each on 8 vCPUs (AMD EPYC, AMD EPYC 9755).", "r²SCAN+rVV10 points that relax a cluster, with the search for lower states, in the DFT code, 2 runs (113 atoms): 168 to 194 s each on 16 vCPUs (Intel Xeon).", "PBEsol relaxation of a clean slab, 2 runs (112 atoms): 44 to 84 s each on 16 vCPUs (AMD EPYC).", "PBEsol points that relax a cluster, with the search for lower states, in the DFT code (113 atoms): 228 s on 16 vCPUs (AMD EPYC).", "rev-vdW-DF2 relaxation of a clean slab, 2 runs (112 atoms): 49 to 113 s each on 16 vCPUs (AMD EPYC).", "rev-vdW-DF2 points that relax a cluster, with the search for lower states, in the DFT code (113 atoms): 142 s on 16 vCPUs (Intel Xeon).", "r²SCAN+rVV10 single point of a clean slab, with the search for lower states, in the DFT code (112 atoms): 94 s on 16 vCPUs (AMD EPYC).", "r²SCAN+rVV10 states of a free atom in the DFT code (1 atoms): 24 s on 8 vCPUs (AMD EPYC).", "r²SCAN+rVV10 relaxation of a bulk metal in the DFT code (2 atoms): 16 s on 8 vCPUs (AMD EPYC).", "r²SCAN+rVV10 single point of a clean slab, for its band edges, in the DFT code (112 atoms): 8 s on one H200.", "PBEsol single point of a clean slab, with the search for lower states, in the DFT code (112 atoms): 57 s on 16 vCPUs (AMD EPYC).", "PBEsol states of a free atom in the DFT code (1 atoms): 13 s on 8 vCPUs (AMD EPYC).", "PBEsol relaxation of a bulk metal in the DFT code (2 atoms): 9 s on 8 vCPUs (AMD EPYC).", "rev-vdW-DF2 single point of a clean slab, with the search for lower states, in the DFT code (112 atoms): 94 s on 16 vCPUs (AMD EPYC).", "rev-vdW-DF2 states of a free atom in the DFT code (1 atoms): 20 s on 8 vCPUs (AMD EPYC).", "rev-vdW-DF2 relaxation of a bulk metal in the DFT code (2 atoms): 12 s on 8 vCPUs (AMD EPYC).", "HSE06+D3(BJ) single point of a clean slab, with the search for lower states, in the DFT code (112 atoms): 38 s on one H200.", "HSE06+D3(BJ) states of a free atom in the DFT code (1 atoms): 50 s on 8 vCPUs (AMD EPYC).", "HSE06+D3(BJ) single point of a clean slab, for its band edges, in the DFT code (112 atoms): 12 s on one H200."]}